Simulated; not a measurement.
{"material": "R-3c AlF₃(11-20) on P2₁/c Ba₃As₁₄(010)", "family": "junctions of semiconductors and insulators", "design": {"substrate": "Ba3As14", "film": "AlF3", "fit": 1}, "method": "One abrupt interface between two stoichiometric slabs in vacuum, at 0 K, with the film strained to the substrate. Indices are on the axes of each space group's standard setting. Each crystal was relaxed beforehand in r²SCAN+rVV10 in VASP. The learned potential PET-MAD ranked its faces and endings, and with D3 chose the arrangement, and but for magnetic metals and some other magnets set the film's thinning and inner displacements and each slab's far face, which DFT holds as they are. r²SCAN+rVV10 in our DFT code (PAW, 480 eV, dipole correction) relaxed up to 6 Å on each side of the interface, and the same atoms of each slab alone, for up to three pairs of endings. The values are those of the pair with the highest work of separation less the cost of its two cuts, which is the potential's less what the bare slabs gain in DFT. Band edges are those of the unstrained bulk crystals in HSE06, plus any spin–orbit shift from r²SCAN in VASP, lined up by the atoms' potentials in each slab's middle, and followed to the interface along any field there.", "check_against_measurements": {"summary": "The valence offsets were compared with published measurements on 103 pairs, whatever face was measured, and the conduction offsets on 40, many of them derived from measured gaps. They were 0.91 and 0.93 eV off (root mean square). Half of the valence offsets were within 0.38 eV, but 19 missed by over 1 eV, and the worst by 3.9 eV. Sorted afterwards, those with a face that is said to be made neutral by a partly filled plane, or with a warning of a field, did no better than predicting no change, and those with a gap of over 6 eV were about 1.2 eV off. The work and the dipole are unchecked. About a fifth of the library was added after this comparison: most of its magnets, ordered alloys and semimetals, every crystal of over 24 atoms, and those with Pr, Nd or a noble gas.", "properties": {"valence offset": {"bar": "missed, with a mean error in a change of 0.92 eV, against a bar of 0.35 and 1.76 for predicting no change", "least_change_taken_as_resolved": "0.95 eV"}, "conduction offset": {"bar": "missed, with a mean error in a change of 0.70 eV, against a bar of 0.35 and 1.42 for predicting no change", "least_change_taken_as_resolved": "0.95 eV"}}}, "known_limit": "Our DFT code often warns that a k-mesh, which is shifted off Γ, lacks the crystal's symmetry. For 107 bulk crystals with that warning, the HSE06 gaps were within 0.1 eV of VASP's. Its effect on the slabs is untested.", "warnings": ["Only those faces of Ba₃As₁₄ that have small cells were tried, so it may have one of lower energy.", "Nothing tests how far the two crystals would react in time, or whether this interface could be grown. Other faces, endings or oxygen contents can give very different values."], "caution": "Some of these results are doubtful; see the notes after them.", "substrate": {"formula": "Ba3As14", "space_group": "P2_1/c", "lattice_lengths_A": [6.878, 13.681, 12.175], "face": "(010)", "cells_in_the_ending": 1, "outer_planes_before_relaxing": "As, As at 0.8 Å, As at 1.3 Å, BaAs at 1.8 Å (the cut goes through a plane of As₂, and leaves it partly filled, with As)", "on_the_relaxed_bare_face": "each element's outermost atom lies at a depth of 0.0 Å for As and 2.1 Å for Ba", "hse06_gap_eV": 1.76, "r2scan_rvv10_gap_without_spin_orbit_coupling_eV": 1.4, "spin_orbit_coupling_included": true, "bare_ionisation_energy_eV": 5.55, "bare_electron_affinity_eV": 3.79}, "film": {"formula": "AlF3", "space_group": "R-3c", "lattice_lengths_A": [4.795, 4.795, 12.48], "face": "(11-20)", "cells_in_the_ending": 1, "outer_planes_before_relaxing": "F₂, F at 0.5 Å, Al₂ at 1.0 Å, F at 1.4 Å", "on_the_relaxed_bare_face": "each element's outermost atom lies at a depth of 0.0 Å for F and 1.4 Å for Al", "note": "The lattice lengths are the unstrained crystal's, and the bare levels the strained film's.", "hse06_gap_eV": 10.75, "r2scan_rvv10_gap_without_spin_orbit_coupling_eV": 9.22, "spin_orbit_coupling_included": false, "bare_ionisation_energy_eV": 14.0, "bare_electron_affinity_eV": 3.25}, "fit": "2 cells of AlF₃(11-20) on 1 of Ba₃As₁₄(010), with [2-201] along [100], in 69.2 Å² and 196 atoms; the film is strained by +2.9% and −2.6% in the plane and +0.2% along its normal", "values": {"valence_offset_eV": -6.78, "conduction_offset_eV": 2.21, "work_of_separation_J_per_m2": 0.54, "shortest_distance_across_A": 2.51, "interface_dipole_eV": 1.67, "alignment": "straddling (type I), with the lower conduction edge in Ba₃As₁₄ and the higher valence edge in Ba₃As₁₄"}, "standard_errors": {}, "definitions": {"valence_offset_eV": "The film's valence edge less the substrate's.", "conduction_offset_eV": "The film's conduction edge less the substrate's.", "work_of_separation_J_per_m2": "The energy to part the interface into two relaxed slabs, with the film still strained.", "shortest_distance_across_A": "The shortest distance between an atom of the substrate and one of the film.", "interface_dipole_eV": "How far joining raises the film's levels against the substrate's, from where a common vacuum level puts them."}, "search": ["the learned potential PET-MAD, with D3's dispersion, relaxed 32 placings, and has a work of separation of 0.58 J/m² for this one", "Ba₃As₁₄ ends, before relaxing and in one cell of its face, in As, As at 0.8 Å, As at 1.3 Å, BaAs at 1.8 Å (the cut goes through a plane of As₂, and leaves it partly filled, with As)", "AlF₃ ends, before relaxing and in one cell of its face, in F₂, F at 0.5 Å, Al₂ at 1.0 Å, F at 1.4 Å"], "other_endings": [], "bonding": "shortest distance across 2.51 Å (F–Ba, the film's atom first); contacts within 1.17 times their covalent radii and 0.7 Å of both atoms' shortest: F–Ba 4.3 per nm² at 2.51–2.96 Å, Al–As 1.4 per nm² at 2.54 Å", "structure": {"cell_A": [[6.878, 0.0, 0.0], [-0.032, 10.067, 0.0], [0.0, 0.0, 61.44]], "symbols": "As As As Ba As As As As Ba As As As As Ba As As As As As As Ba As As As As Ba As As As As Ba As As As As As As Ba As As As As Ba As As As As Ba As As As As As As Ba As As As As Ba As As As As Ba As As As F F F Al Al F F F F F F Al Al F F F F F F Al Al F F F F F F Al Al F F F F F F Al Al F F F F F F Al Al F F F F F F Al Al F F F F F F Al Al F F F F F F Al Al F F F F F F Al Al F F F F F F Al Al F F F F F F Al Al F F F F F F Al Al F F F F F F Al Al F F F F F F Al Al F F F F F F Al Al F F F", "substrate_atoms": 68, "positions_from_the_learned_potential_A": [[1.08, 8.62, 6.59], [2.75, 7.13, 7.54], [1.45, 5.11, 7.97], [1.79, 0.87, 8.74], [6.26, 8.39, 8.21], [6.52, 6.11, 9.13], [2.9, 8.13, 9.78], [6.08, 1.9, 10.48], [3.47, 5.04, 10.61], [0.6, 8.01, 10.44], [3.86, 1.78, 11.33], [0.4, 3.76, 11.61], [0.67, 1.39, 12.46], [4.74, 8.78, 12.64], [5.68, 4.77, 13.06], [4.28, 2.82, 13.5], [2.55, 6.35, 13.54], [6.0, 1.32, 14.31], [0.82, 7.85, 14.36], [2.22, 9.81, 14.79], [1.32, 3.75, 15.21], [4.09, 6.43, 15.39], [3.8, 8.79, 16.27], [0.43, 6.8, 16.53], [4.18, 3.16, 17.3], [0.0, 0.0, 17.35], [2.67, 6.9, 17.4], [6.42, 3.27, 18.17], [3.05, 1.28, 18.43], [2.75, 3.64, 19.3], [5.53, 6.32, 19.48], [4.63, 0.26, 19.9], [6.02, 2.22, 20.34], [0.84, 8.75, 20.38], [4.3, 3.71, 21.15], [2.57, 7.25, 21.2], [1.17, 5.29, 21.64], [2.1, 1.28, 22.05], [6.18, 8.67, 22.24], [6.47, 6.31, 23.11], [2.96, 8.3, 23.37], [6.12, 1.87, 24.14], [3.42, 5.03, 24.19], [0.73, 8.2, 24.24], [3.88, 1.77, 25.01], [0.37, 3.76, 25.27], [0.67, 1.39, 26.14], [4.74, 8.78, 26.32], [5.68, 4.77, 26.74], [4.28, 2.82, 27.18], [2.55, 6.35, 27.22], [6.0, 1.32, 27.99], [0.82, 7.85, 28.04], [2.22, 9.81, 28.48], [1.24, 3.8, 28.88], [4.1, 6.41, 29.06], [3.82, 8.78, 29.91], [0.45, 6.82, 30.26], [3.83, 2.79, 30.9], [6.84, 0.02, 30.86], [2.7, 6.87, 31.06], [6.12, 3.09, 31.55], [2.88, 1.05, 32.39], [2.54, 3.42, 32.93], [5.47, 7.04, 33.46], [4.73, 0.21, 33.62], [6.0, 2.31, 33.84], [4.4, 4.07, 34.21], [6.82, 1.7, 54.63], [4.3, 3.01, 54.85], [2.07, 2.66, 53.76], [3.82, 2.66, 53.33], [0.35, 2.56, 53.28], [5.53, 2.68, 52.68], [0.65, 4.12, 52.43], [3.52, 1.15, 52.43], [3.45, 3.76, 52.0], [0.74, 1.54, 51.91], [5.53, 0.12, 51.42], [0.37, 0.08, 50.94], [3.82, 0.12, 50.96], [2.1, 0.07, 50.47], [4.14, 1.57, 49.95], [0.02, 3.64, 49.96], [0.03, 1.14, 49.52], [4.14, 4.08, 49.55], [2.08, 2.62, 49.03], [3.8, 2.62, 48.53], [0.36, 2.62, 48.53], [5.52, 2.61, 48.02], [0.71, 4.08, 47.54], [3.45, 1.15, 47.54], [3.44, 3.67, 47.12], [0.73, 1.56, 47.12], [5.53, 0.1, 46.62], [0.37, 0.1, 46.13], [3.81, 0.1, 46.13], [2.09, 0.1, 45.62], [4.16, 1.57, 45.14], [0.01, 3.67, 45.14], [0.01, 1.16, 44.72], [4.16, 4.08, 44.72], [2.08, 2.62, 44.22], [3.8, 2.62, 43.72], [0.36, 2.62, 43.72], [5.52, 2.61, 43.22], [0.71, 4.08, 42.73], [3.45, 1.15, 42.73], [3.44, 3.67, 42.32], [0.73, 1.56, 42.32], [5.53, 0.1, 41.82], [0.37, 0.1, 41.32], [3.81, 0.1, 41.32], [2.09, 0.09, 40.79], [4.15, 1.6, 40.37], [0.01, 3.69, 40.24], [0.02, 1.11, 39.86], [4.16, 4.08, 39.91], [2.04, 2.63, 39.36], [3.79, 2.62, 38.94], [0.34, 2.56, 38.87], [5.5, 2.56, 38.39], [0.68, 3.95, 37.73], [3.4, 1.07, 38.1], [3.48, 3.71, 37.55], [0.64, 1.5, 37.35], [5.47, 0.24, 36.78], [0.41, 5.24, 36.58], [3.82, 5.14, 36.48], [2.07, 5.06, 36.03], [3.6, 1.82, 35.79], [0.03, 5.64, 34.97], [6.8, 6.73, 54.63], [4.28, 8.04, 54.85], [2.06, 7.7, 53.76], [3.8, 7.69, 53.33], [0.34, 7.6, 53.28], [5.51, 7.72, 52.68], [0.63, 9.15, 52.43], [3.5, 6.18, 52.43], [3.43, 8.79, 52.0], [0.72, 6.57, 51.91], [5.52, 5.16, 51.42], [0.35, 5.11, 50.94], [3.8, 5.16, 50.96], [2.08, 5.1, 50.47], [4.12, 6.6, 49.95], [-0.0, 8.68, 49.96], [0.01, 6.17, 49.52], [4.12, 9.11, 49.55], [2.07, 7.65, 49.03], [3.79, 7.65, 48.53], [0.35, 7.65, 48.53], [5.51, 7.65, 48.02], [0.69, 9.12, 47.54], [3.44, 6.18, 47.54], [3.43, 8.71, 47.12], [0.71, 6.59, 47.12], [5.51, 5.14, 46.62], [0.36, 5.13, 46.13], [3.79, 5.13, 46.13], [2.08, 5.13, 45.62], [4.14, 6.6, 45.14], [-0.01, 8.7, 45.14], [-0.0, 6.19, 44.72], [4.14, 9.11, 44.72], [2.07, 7.65, 44.22], [3.79, 7.65, 43.72], [0.35, 7.65, 43.72], [5.51, 7.65, 43.22], [0.69, 9.12, 42.73], [3.44, 6.18, 42.73], [3.43, 8.71, 42.32], [0.71, 6.59, 42.32], [5.51, 5.14, 41.82], [0.36, 5.13, 41.32], [3.79, 5.13, 41.32], [2.07, 5.13, 40.79], [4.13, 6.61, 40.3], [-0.03, 8.68, 40.36], [0.01, 6.16, 39.88], [4.14, 9.14, 39.87], [2.07, 7.71, 39.36], [3.79, 7.68, 38.87], [0.33, 7.65, 38.98], [5.52, 7.65, 38.4], [0.61, 9.12, 37.97], [3.44, 6.21, 37.9], [3.52, 8.76, 37.37], [0.73, 6.69, 37.48], [5.57, 5.12, 37.01], [0.29, 9.99, 36.52], [3.67, 0.31, 36.51], [1.96, 10.02, 35.93], [4.07, 6.63, 35.52], [6.78, 8.83, 35.31]], "relaxed_positions_A": [[1.08, 8.62, 6.59], [2.75, 7.13, 7.54], [1.45, 5.11, 7.97], [1.79, 0.87, 8.74], [6.26, 8.39, 8.21], [6.52, 6.11, 9.13], [2.9, 8.13, 9.78], [6.08, 1.9, 10.48], [3.47, 5.04, 10.61], [0.6, 8.01, 10.44], [3.86, 1.78, 11.33], [0.4, 3.76, 11.61], [0.67, 1.39, 12.46], [4.74, 8.78, 12.64], [5.68, 4.77, 13.06], [4.28, 2.82, 13.5], [2.55, 6.35, 13.54], [6.0, 1.32, 14.31], [0.82, 7.85, 14.36], [2.22, 9.81, 14.79], [1.32, 3.75, 15.21], [4.09, 6.43, 15.39], [3.8, 8.79, 16.27], [0.43, 6.8, 16.53], [4.18, 3.16, 17.3], [0.0, 0.0, 17.35], [2.67, 6.9, 17.4], [6.42, 3.27, 18.17], [3.05, 1.28, 18.43], [2.75, 3.64, 19.3], [5.53, 6.32, 19.48], [4.63, 0.26, 19.9], [6.02, 2.22, 20.34], [0.84, 8.75, 20.38], [4.3, 3.71, 21.15], [2.57, 7.25, 21.2], [1.17, 5.29, 21.64], [2.1, 1.28, 22.05], [6.18, 8.67, 22.24], [6.47, 6.31, 23.11], [2.96, 8.3, 23.37], [6.12, 1.87, 24.14], [3.42, 5.03, 24.19], [0.73, 8.2, 24.24], [3.88, 1.77, 25.01], [0.37, 3.76, 25.27], [0.67, 1.39, 26.14], [4.74, 8.78, 26.32], [5.68, 4.77, 26.74], [4.28, 2.82, 27.18], [2.55, 6.35, 27.22], [6.0, 1.32, 27.99], [0.82, 7.85, 28.04], [2.22, 9.81, 28.48], [1.29, 3.77, 28.91], [4.08, 6.4, 29.08], [3.76, 8.75, 29.97], [0.4, 6.8, 30.22], [3.9, 2.7, 30.89], [6.85, -0.0, 30.88], [2.64, 6.85, 31.08], [6.16, 3.1, 31.59], [2.87, 1.06, 32.43], [2.54, 3.43, 32.91], [5.44, 7.02, 33.4], [4.69, 0.24, 33.71], [6.0, 2.32, 33.88], [4.39, 4.07, 34.22], [6.83, 1.72, 54.6], [4.31, 3.03, 54.82], [2.08, 2.68, 53.73], [3.83, 2.68, 53.3], [0.36, 2.58, 53.25], [5.53, 2.7, 52.65], [0.66, 4.14, 52.4], [3.52, 1.16, 52.41], [3.45, 3.78, 51.97], [0.75, 1.56, 51.88], [5.54, 0.14, 51.39], [0.38, 0.09, 50.91], [3.83, 0.14, 50.93], [2.11, 0.09, 50.44], [4.14, 1.59, 49.92], [0.02, 3.66, 49.93], [0.04, 1.16, 49.49], [4.15, 4.1, 49.53], [2.09, 2.64, 49.0], [3.81, 2.64, 48.5], [0.37, 2.64, 48.5], [5.53, 2.63, 47.99], [0.72, 4.1, 47.51], [3.46, 1.17, 47.51], [3.45, 3.69, 47.09], [0.74, 1.58, 47.09], [5.54, 0.12, 46.59], [0.38, 0.12, 46.1], [3.82, 0.12, 46.1], [2.1, 0.12, 45.59], [4.16, 1.59, 45.11], [0.01, 3.69, 45.11], [0.02, 1.17, 44.69], [4.17, 4.1, 44.69], [2.09, 2.64, 44.19], [3.81, 2.64, 43.69], [0.37, 2.64, 43.7], [5.53, 2.63, 43.19], [0.72, 4.1, 42.7], [3.46, 1.17, 42.71], [3.45, 3.69, 42.29], [0.74, 1.58, 42.29], [5.54, 0.12, 41.79], [0.38, 0.12, 41.29], [3.82, 0.12, 41.29], [2.09, 0.11, 40.79], [4.15, 1.62, 40.35], [0.03, 3.71, 40.23], [0.04, 1.14, 39.85], [4.16, 4.08, 39.91], [2.05, 2.65, 39.35], [3.79, 2.63, 38.9], [0.35, 2.59, 38.83], [5.51, 2.59, 38.38], [0.68, 3.98, 37.72], [3.42, 1.07, 38.09], [3.49, 3.76, 37.56], [0.67, 1.51, 37.36], [5.48, 0.28, 36.78], [0.41, 5.27, 36.55], [3.83, 5.17, 36.45], [2.07, 5.09, 36.03], [3.56, 1.9, 35.84], [0.03, 5.72, 34.96], [6.81, 6.75, 54.6], [4.29, 8.06, 54.82], [2.06, 7.72, 53.73], [3.81, 7.71, 53.3], [0.35, 7.61, 53.25], [5.52, 7.74, 52.65], [0.64, 9.17, 52.4], [3.51, 6.2, 52.41], [3.44, 8.81, 51.97], [0.73, 6.59, 51.88], [5.53, 5.18, 51.39], [0.36, 5.13, 50.91], [3.81, 5.18, 50.93], [2.09, 5.12, 50.44], [4.13, 6.62, 49.92], [0.01, 8.7, 49.93], [0.02, 6.19, 49.49], [4.13, 9.13, 49.53], [2.07, 7.67, 49.0], [3.8, 7.67, 48.5], [0.35, 7.67, 48.5], [5.51, 7.67, 47.99], [0.7, 9.14, 47.51], [3.45, 6.2, 47.51], [3.44, 8.73, 47.09], [0.72, 6.61, 47.09], [5.52, 5.16, 46.59], [0.36, 5.15, 46.1], [3.8, 5.15, 46.1], [2.08, 5.15, 45.59], [4.15, 6.62, 45.11], [-0.0, 8.72, 45.11], [0.01, 6.21, 44.69], [4.15, 9.13, 44.69], [2.07, 7.67, 44.19], [3.8, 7.67, 43.69], [0.35, 7.67, 43.7], [5.51, 7.67, 43.19], [0.7, 9.14, 42.7], [3.45, 6.2, 42.71], [3.44, 8.73, 42.29], [0.72, 6.61, 42.29], [5.52, 5.16, 41.79], [0.36, 5.15, 41.29], [3.8, 5.15, 41.29], [2.08, 5.15, 40.79], [4.12, 6.63, 40.28], [-0.01, 8.7, 40.34], [0.02, 6.19, 39.87], [4.14, 9.15, 39.86], [2.08, 7.74, 39.34], [3.79, 7.71, 38.83], [0.34, 7.68, 38.94], [5.52, 7.67, 38.39], [0.61, 9.13, 37.94], [3.45, 6.24, 37.88], [3.54, 8.78, 37.35], [0.73, 6.7, 37.48], [5.58, 5.12, 36.99], [0.29, 10.03, 36.49], [3.69, 0.34, 36.46], [1.97, 10.03, 35.92], [4.09, 6.66, 35.52], [6.78, 8.86, 35.29]], "largest_force_eV_per_A": 0.112}, "notes_on_the_results": {"warnings": ["Ba₃As₁₄'s bare levels, and so the dipole, are those of its partly filled plane, and may be far from a real surface's. So may the line-up, where the crystals hardly bond.", "The joined cell has rearranged, moving an atom of F in AlF₃ by 2.1 Å, and another search could end elsewhere."]}, "run_times": ["structure search with the learned potential PET-MAD and D3 (196 atoms): 678 s on 16 vCPUs (Intel Xeon).", "r²SCAN+rVV10 potentials and edges of a bulk crystal in our DFT code, 2 runs (8 to 34 atoms): 9 to 16 s each on 16 vCPUs (AMD EPYC).", "HSE06 band edges of a bulk crystal in our DFT code (34 atoms): 66 s on 60 vCPUs (Intel Xeon).", "HSE06 band edges of a bulk crystal in our DFT code (8 atoms): 10 s on 16 vCPUs (Intel Xeon).", "r²SCAN+rVV10 relaxation of a slab in our DFT code, 3 runs (68 to 196 atoms): 94 to 904 s each on 16 vCPUs (AMD EPYC, Intel Xeon).", "r²SCAN+rVV10 single point of a slab in our DFT code, 3 runs (68 to 196 atoms): 39 to 218 s each on 16 vCPUs (AMD EPYC, Intel Xeon)."]}